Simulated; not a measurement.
{"series": "Ordered monolayers: R = phenyl; bare monoclinic HfO₂(001); 2.53 molecules per nm²", "what_changes": "the head", "about": "These values are gathered from the members' own records, and the series may have further members that aren't given here. A pair of members is compared in the methods that have both. The methods disagree on it if two put it in opposite orders, each by more than any stated margin, and it's otherwise too close to tell if one is within that margin. Signs are counted likewise. A percentage is null where the mean size is within the margin. Agreement between methods doesn't show that they're right.", "quantities": [{"quantity": "the energy of the equation, per molecule, in eV", "methods_and_checks": ["Plane-wave PAW DFT in VASP 6.6.1, at 0 K with no vibrations. rev-vdW-DF2 relaxed the structures, and r²SCAN+rVV10, optB88-vdW and BEEF-vdW are single points on those. These calculations missed our marks against measured monolayers, as their changes of work function are off by 69 to 87%, mostly too negative, and their energies are unchecked. A second, harder search of 55 random layers found a packing over 0.1 eV lower for 3 of them, by up to 0.3 eV (16%). It moved their changes of work function, which depend strongly on the packing, by about 0.14 eV (12%) on average, and by up to 1.6 eV."], "members": [{"member": "R–COOH → RCOO* + H*", "note": "One of the face's O has moved by 2.1 Å under the layer, and the values include that change of the face.", "rev-vdW-DF2": -2.8, "r²SCAN+rVV10": -3.13, "optB88-vdW": -3.04, "BEEF-vdW": -2.29}, {"member": "R–NH₂ → RNH₂*", "note": "One of the face's O has moved by 1.7 Å under the layer, and the values include that change of the face.", "rev-vdW-DF2": -1.71, "r²SCAN+rVV10": -1.85, "optB88-vdW": -1.92, "BEEF-vdW": -1.36}, {"member": "R–PO(OH)₂ → RPO₃H* + H*", "note": "Protons moved as it relaxed. In each cell the molecules have given 4 to the face, where by the equation they give 2. The values are of the relaxed structure. One of the face's O has moved by 2.7 Å under the layer, and the values include that change of the face.", "rev-vdW-DF2": -3.93, "r²SCAN+rVV10": -4.44, "optB88-vdW": -4.18, "BEEF-vdW": -3.07}, {"member": "R–SH → RS* + H*", "note": "One of the face's O has moved by 2.3 Å under the layer, and the values include that change of the face.", "rev-vdW-DF2": -1.78, "r²SCAN+rVV10": -2.04, "optB88-vdW": -1.97, "BEEF-vdW": -1.35}, {"member": "R–SO₃H → RSO₃* + H*", "note": "One of the face's O has moved by 1.8 Å under the layer, and the values include that change of the face.", "rev-vdW-DF2": -2.99, "r²SCAN+rVV10": -3.3, "optB88-vdW": -3.29, "BEEF-vdW": -2.51}], "agreement": {"margin": 0.1, "all methods": {"on_each_member's_sign": {"agree": 5, "disagree": 0}, "on_each_pair's_order": {"agree": 9, "disagree": 0, "too_close_to_tell": 1}}, "r²SCAN+rVV10 against rev-vdW-DF2": {"on_each_member's_sign": {"agree": 5, "disagree": 0}, "on_each_pair's_order": {"agree": 9, "disagree": 0, "too_close_to_tell": 1}, "mean_difference": -0.31, "mean_absolute_difference_as_percent_of_the_mean_size": 11.7, "mean_absolute_difference_in_changes_between_members_as_percent_of_their_mean_size": 14.3}, "optB88-vdW against rev-vdW-DF2": {"on_each_member's_sign": {"agree": 5, "disagree": 0}, "on_each_pair's_order": {"agree": 9, "disagree": 0, "too_close_to_tell": 1}, "mean_difference": -0.238, "mean_absolute_difference_as_percent_of_the_mean_size": 9.0, "mean_absolute_difference_in_changes_between_members_as_percent_of_their_mean_size": 4.6}, "BEEF-vdW against rev-vdW-DF2": {"on_each_member's_sign": {"agree": 5, "disagree": 0}, "on_each_pair's_order": {"agree": 9, "disagree": 0, "too_close_to_tell": 1}, "mean_difference": 0.526, "mean_absolute_difference_as_percent_of_the_mean_size": 19.9, "mean_absolute_difference_in_changes_between_members_as_percent_of_their_mean_size": 19.5}}}, {"quantity": "the change of work function, in eV", "methods_and_checks": ["Plane-wave PAW DFT in VASP 6.6.1, at 0 K with no vibrations. rev-vdW-DF2 relaxed the structures, and r²SCAN+rVV10, optB88-vdW and BEEF-vdW are single points on those. These calculations missed our marks against measured monolayers, as their changes of work function are off by 69 to 87%, mostly too negative, and their energies are unchecked. A second, harder search of 55 random layers found a packing over 0.1 eV lower for 3 of them, by up to 0.3 eV (16%). It moved their changes of work function, which depend strongly on the packing, by about 0.14 eV (12%) on average, and by up to 1.6 eV."], "members": [{"member": "R–COOH → RCOO* + H*", "note": "One of the face's O has moved by 2.1 Å under the layer, and the values include that change of the face.", "rev-vdW-DF2": -2.34, "r²SCAN+rVV10": -2.38, "optB88-vdW": -2.36, "BEEF-vdW": -2.3}, {"member": "R–NH₂ → RNH₂*", "note": "One of the face's O has moved by 1.7 Å under the layer, and the values include that change of the face.", "rev-vdW-DF2": -1.82, "r²SCAN+rVV10": -1.85, "optB88-vdW": -1.83, "BEEF-vdW": -1.82}, {"member": "R–PO(OH)₂ → RPO₃H* + H*", "note": "Protons moved as it relaxed. In each cell the molecules have given 4 to the face, where by the equation they give 2. The values are of the relaxed structure. One of the face's O has moved by 2.7 Å under the layer, and the values include that change of the face.", "rev-vdW-DF2": -2.65, "r²SCAN+rVV10": -2.67, "optB88-vdW": -2.66, "BEEF-vdW": -2.57}, {"member": "R–SH → RS* + H*", "note": "One of the face's O has moved by 2.3 Å under the layer, and the values include that change of the face.", "rev-vdW-DF2": -1.03, "r²SCAN+rVV10": -1.02, "optB88-vdW": -1.03, "BEEF-vdW": -0.96}, {"member": "R–SO₃H → RSO₃* + H*", "note": "One of the face's O has moved by 1.8 Å under the layer, and the values include that change of the face.", "rev-vdW-DF2": -1.24, "r²SCAN+rVV10": -1.22, "optB88-vdW": -1.25, "BEEF-vdW": -1.2}], "agreement": {"margin": 0.3, "all methods": {"on_each_member's_sign": {"agree": 5, "disagree": 0}, "on_each_pair's_order": {"agree": 8, "disagree": 0, "too_close_to_tell": 2}}, "r²SCAN+rVV10 against rev-vdW-DF2": {"on_each_member's_sign": {"agree": 5, "disagree": 0}, "on_each_pair's_order": {"agree": 8, "disagree": 0, "too_close_to_tell": 2}, "mean_difference": -0.012, "mean_absolute_difference_as_percent_of_the_mean_size": 1.3, "mean_absolute_difference_in_changes_between_members_as_percent_of_their_mean_size": 3.7}, "optB88-vdW against rev-vdW-DF2": {"on_each_member's_sign": {"agree": 5, "disagree": 0}, "on_each_pair's_order": {"agree": 8, "disagree": 0, "too_close_to_tell": 2}, "mean_difference": -0.01, "mean_absolute_difference_as_percent_of_the_mean_size": 0.6, "mean_absolute_difference_in_changes_between_members_as_percent_of_their_mean_size": 0.9}, "BEEF-vdW against rev-vdW-DF2": {"on_each_member's_sign": {"agree": 5, "disagree": 0}, "on_each_pair's_order": {"agree": 8, "disagree": 0, "too_close_to_tell": 2}, "mean_difference": 0.046, "mean_absolute_difference_as_percent_of_the_mean_size": 2.5, "mean_absolute_difference_in_changes_between_members_as_percent_of_their_mean_size": 4.4}}}]}